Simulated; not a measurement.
{"series": "Adsorption of H2 on metals with adsorbed O", "what_changes": "the metal, with its usual cover of O", "about": "These values are gathered from the members' own records, and the series may have further members that aren't given here. A pair of members is compared in the methods that have both. The methods disagree on it if two put it in opposite orders, each by more than any stated margin, and it's otherwise too close to tell if one is within that margin. Signs are counted likewise. A percentage is null where the mean size is within the margin. Agreement between methods doesn't show that they're right.", "quantities": [{"quantity": "adsorption energy, in eV", "methods_and_checks": ["Plane-wave PAW DFT, with one adsorbate in a periodic slab's cell. A learned potential proposed the poses, r²SCAN+rVV10 relaxed the best, and the other functionals took its lowest structure, which they relaxed again on metals and left as it was elsewhere, so another form may be lower in them. Each value is for the lowest structure found in which the adsorbate stays whole, counted from the clean slab and the free adsorbate, and is negative for binding. A member that reacted in every start, or in effect in its lowest structure, is missing. Reactions weren't searched for and no barrier was calculated, so a member with no remark on a lower product may be only metastable too. Members can also differ in their cell, as each one's coverage shows, and unlike surfaces in their slab's thickness and in how fully they're ended."], "members": [{"member": "Mo(110), with half a layer of O in threefold hollows (2×1)", "note": "0.9 per nm²; H bonded to the surface's Mo at 1.91 Å; its class is unchecked against measurements", "r²SCAN+rVV10": -0.11, "rev-vdW-DF2": -0.04, "vdW-DF2": -0.07, "RPBE": 0.19}, {"member": "Ru(0001), with a quarter layer of O in hcp hollows (2×2)", "note": "1.0 per nm²; H bonded to the surface's Ru at 1.75 Å, with 1 H–H bond much stretched; its class is unchecked against measurements; its own record has a doubt", "r²SCAN+rVV10": -0.7, "rev-vdW-DF2": -0.55, "vdW-DF2": -0.21, "RPBE": -0.29}, {"member": "W(110), with half a layer of O in threefold hollows (2×1)", "note": "0.9 per nm²; no bond to the surface; the search also met a lower product of a reaction, at -1.09 eV in r²SCAN+rVV10; its class is unchecked against measurements", "r²SCAN+rVV10": -0.06, "rev-vdW-DF2": -0.06, "vdW-DF2": -0.06}], "agreement": {"margin": 0.05, "all methods": {"on_each_member's_sign": {"agree": 2, "disagree": 1}, "on_each_pair's_order": {"agree": 2, "disagree": 0, "too_close_to_tell": 1}}, "rev-vdW-DF2 against r²SCAN+rVV10": {"on_each_member's_sign": {"agree": 2, "disagree": 0, "too_close_to_tell": 1}, "on_each_pair's_order": {"agree": 2, "disagree": 0, "too_close_to_tell": 1}, "mean_difference": 0.0733, "mean_absolute_difference_as_percent_of_the_mean_size": 25.3, "mean_absolute_difference_in_changes_between_members_as_percent_of_their_mean_size": 23.4}, "vdW-DF2 against r²SCAN+rVV10": {"on_each_member's_sign": {"agree": 3, "disagree": 0}, "on_each_pair's_order": {"agree": 2, "disagree": 0, "too_close_to_tell": 1}, "mean_difference": 0.177, "mean_absolute_difference_as_percent_of_the_mean_size": 60.9, "mean_absolute_difference_in_changes_between_members_as_percent_of_their_mean_size": 76.6}, "RPBE against r²SCAN+rVV10": {"on_each_member's_sign": {"agree": 1, "disagree": 1}, "on_each_pair's_order": {"agree": 1, "disagree": 0}, "mean_difference": 0.355, "mean_absolute_difference_as_percent_of_the_mean_size": 87.7, "mean_absolute_difference_in_changes_between_members_as_percent_of_their_mean_size": 18.6}}}]}